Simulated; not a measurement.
{"series": "Thermal ALD on C54-TiSi₂(111) with SiH4", "what_changes": "the metal's precursor", "about": "These values are gathered from the members' own records, and the series may have further members that aren't given here. A pair of members is compared in the methods that have both. The methods disagree on it if two put it in opposite orders, each by more than any stated margin, and it's otherwise too close to tell if one is within that margin. Signs are counted likewise. A percentage is null where the mean size is within the margin. Agreement between methods doesn't show that they're right.", "quantities": [{"quantity": "the lowest temperature at which the film grows, limited or not, in K", "methods_and_checks": ["Our own mean-field simulations of thermal ALD on one face of the film, every 25 °C from 50 to 650 °C, with rate constants from plane-wave DFT: rev-vdW-DF2's structures and vibrations, and each functional's single points. Doses are 10 Pa of the precursor for 2 s and 100 Pa of each co-reactant for 10 s. optB88-vdW is close kin to rev-vdW-DF2, and RPBE has no dispersion, which can give a molecule a false barrier to landing. The model has only the film's own surface and buries free carbon only where a quantity says so, so it can miss the decomposition that ends a real window. It assumes that by-products never return, so that an uphill cycle can run, that a dose of Si or B limits itself, and that just one layer of a compound film can react in a cycle, and mixes freely. It also assumes that H and a co-reactant's own species don't crowd the precursor's, though in DFT's layers they do. Many windows rest on that, so a note gives rev-vdW-DF2's value with shared crowding where it differs. Each cycle has its own list of steps, whose choice can change a carbon-bearing precursor's growth hundreds of times, and decide whether there is any. A full layer can jam, since a step's products need their whole size in it, which can give a false lack of growth. Growth counts as the film's where it's near its composition, the precursor doesn't go on depositing with its residues, and no one foreign solid stays favoured, with over one atom a nm² of its foreign elements on the face, through all the doses (in unlimited growth, the precursor's) of the last cycle, or of most of the last ones where they swing. One usually is after some dose, so a real film may be impure. Growth doesn't count as self-limited where a longer dose of the precursor, or of a co-reactant with Al or Zn, was found to raise the deposit steeply, to several layers. All four functionals put every checked deposition from a halide, a carbonyl or RuO4 too far uphill, by about half of its enthalpy's mean size, so a lack of growth, or etching, may be false even where they agree. This model missed our pass mark against published processes (70% of each outcome right, and temperatures within 50 K, better than guessing their median and 75% in order). So did an earlier version, whose cases guided its changes. It ran at its own doses, on flat faces, and is fitted to no case, but wasn't built blind to any. Growth counted, self-limited or not, at any temperature that the paper tried, unless one foreign solid stayed favoured. The figures are rev-vdW-DF2's. Its new cases are too few for a pass. Of 6 processes that grew the metal, it grew it in 3, but all of those are just old cases with one more dose. In 6 that grew an oxide or a nitride, it grew no metal, but nothing else either. For 7 precursors, its temperatures of decomposition were a mean 219 K from the published ones (42% of the absolute temperature; +162 K with its sign), or 120 K (23%; +40 K) if their carbon can become graphite, against 85 K for guessing their median. Many of the published ones are only upper bounds, and one is disputed. On the old cases, which are no test of the changes, it grew the metal in 19 of the 24 that did (RPBE in 4, and rev-vdW-DF2 in 2 if every adsorbate crowds every other), and wrongly in 3 of the 11 that didn't. It was off by 78 K (16%; +58 K) in 18 lowest reported temperatures of growth, against 47 K for guessing, and by 267 K (50%; +255 K) in 8 of decomposition, or 126 K (24%; +37 K) with graphite, against 86 K. Temperatures outside 50 to 650 °C count as those ends, and without graphite 9 of the 15 precursors didn't decompose below 650 °C. Most of the processes that grew the metal burn the ligands of Ru, Rh or Ir, and none confirms the model's growth from a chloride, or of a silicide or an aluminide. The model also missed our pass mark on published processes for Co, Cu, Ni, Pt, W and four nitrides, with no silicide or aluminide among them. They were listed beforehand, but the model was then changed after runs on closely related cycles, and a few weren't calculated. In rev-vdW-DF2 it grew the metal in 13 of 15 that did (7 if every adsorbate crowds every other, and 4 in RPBE), though two of those were only a Cu precursor's own decomposition. The count stayed at 13 until more of nitrogen's steps were added, which made it 14, but that came after these results had been seen, so the gain is no test. It grew the metal in just 2 of 12 more that had been set aside as poorer tests. It grew a conducting nitride in 2 of 10 that did, and only from 450 °C. Of 28 that gave an oxide, another nitride or nothing, it wrongly grew the conductor in 11 (4 with that crowding), and nothing in 14. With O₂ or O₃ as the only co-reactant, all 12 processes of Co, Cu, Ni and W really gave oxides, but it gave the metal in 7. It was off by a mean 122 K (23% of the absolute temperature; +89 K with its sign) in 11 lowest reported temperatures of growth, most of all on the nitrides, against 79 K for guessing their median. In 11 temperatures of decomposition, many only bounds and none on Cu or Ni, it was off by 264 K (51%; +264 K), or 135 K (26%; +84 K) with graphite, against 66 K. Those figures count as 650 °C the 2 that didn't grow below that, and the 7 that didn't decompose (1 with graphite)."], "members": [{"member": "Ti(C6H6)2", "note": "None up to 923 K in rev-vdW-DF2, r²SCAN+rVV10, optB88-vdW and RPBE. The precursor's carbon has no sink in the model's main runs, so any that stays shuts the face, and limits the growth by assumption. A lack of deposition by the precursor alone, or a window's upper end, is therefore no sign that it's stable. In the other limit, if its carbon can also become graphite with no barrier, which may be too easy, the precursor alone first goes on depositing at 425 °C in rev-vdW-DF2. Only bare C atoms and chains become graphite, so any other fragments can jam the face, and delay that by over 100 K. Near or below the simulated amounts of Si*, DFT's layers rebuild the face or react, so their saturation is unsure, and a real face may go on reacting."}, {"member": "Ti(CH3)2Cp2", "note": "None up to 923 K in rev-vdW-DF2, r²SCAN+rVV10, optB88-vdW and RPBE. The precursor's carbon has no sink in the model's main runs, so any that stays shuts the face, and limits the growth by assumption. A lack of deposition by the precursor alone, or a window's upper end, is therefore no sign that it's stable. In the other limit, if its carbon can also become graphite with no barrier, which may be too easy, the precursor alone first goes on depositing at 475 °C in rev-vdW-DF2. Only bare C atoms and chains become graphite, so any other fragments can jam the face, and delay that by over 100 K. Near or below the simulated amounts of Si*, DFT's layers rebuild the face or react, so their saturation is unsure, and a real face may go on reacting."}, {"member": "Ti(CH3)Cl3", "note": "None up to 923 K in rev-vdW-DF2, r²SCAN+rVV10, optB88-vdW and RPBE. The precursor's carbon has no sink in the model's main runs, so any that stays shuts the face, and limits the growth by assumption. A lack of deposition by the precursor alone, or a window's upper end, is therefore no sign that it's stable. Only bare C atoms and chains become graphite, so any other fragments can jam the face, and delay that by over 100 K. Near or below the simulated amounts of C* and Si*, DFT's layers rebuild the face or react, so their saturation is unsure, and a real face may go on reacting."}, {"member": "Ti(CH3CH(CH3)O)4", "note": "None up to 923 K in rev-vdW-DF2, r²SCAN+rVV10, optB88-vdW and RPBE. The precursor's carbon has no sink in the model's main runs, so any that stays shuts the face, and limits the growth by assumption. A lack of deposition by the precursor alone, or a window's upper end, is therefore no sign that it's stable. In the other limit, if its carbon can also become graphite with no barrier, which may be too easy, the precursor alone first goes on depositing at 650 °C in rev-vdW-DF2. Only bare C atoms and chains become graphite, so any other fragments can jam the face, and delay that by over 100 K. Near or below the simulated amounts of O* and Si*, DFT's layers rebuild the face or react, so their saturation is unsure, and a real face may go on reacting."}, {"member": "Ti(N(CH3)2)2Cl2", "note": "None up to 923 K in rev-vdW-DF2, r²SCAN+rVV10, optB88-vdW and RPBE. Any metal from the precursor by itself grows at this compound face's rates, though it would soon cover the face, so such growth may be false. The precursor's carbon has no sink in the model's main runs, so any that stays shuts the face, and limits the growth by assumption. A lack of deposition by the precursor alone, or a window's upper end, is therefore no sign that it's stable. Only bare C atoms and chains become graphite, so any other fragments can jam the face, and delay that by over 100 K. Near or below the simulated amounts of C* and Si*, DFT's layers rebuild the face or react, so their saturation is unsure, and a real face may go on reacting."}, {"member": "Ti(N(CH3)2)3Cp", "note": "None up to 923 K in rev-vdW-DF2, r²SCAN+rVV10, optB88-vdW and RPBE. The precursor's carbon has no sink in the model's main runs, so any that stays shuts the face, and limits the growth by assumption. A lack of deposition by the precursor alone, or a window's upper end, is therefore no sign that it's stable. In the other limit, if its carbon can also become graphite with no barrier, which may be too easy, the precursor alone first goes on depositing at 575 °C in rev-vdW-DF2. Only bare C atoms and chains become graphite, so any other fragments can jam the face, and delay that by over 100 K. Near or below the simulated amounts of Si*, DFT's layers rebuild the face or react, so their saturation is unsure, and a real face may go on reacting."}, {"member": "Ti(N(CH3)2)4", "note": "None up to 923 K in rev-vdW-DF2, r²SCAN+rVV10, optB88-vdW and RPBE. Any metal from the precursor by itself grows at this compound face's rates, though it would soon cover the face, so such growth may be false. The precursor's carbon has no sink in the model's main runs, so any that stays shuts the face, and limits the growth by assumption. A lack of deposition by the precursor alone, or a window's upper end, is therefore no sign that it's stable. Only bare C atoms and chains become graphite, so any other fragments can jam the face, and delay that by over 100 K. Near or below the simulated amounts of C* and Si*, DFT's layers rebuild the face or react, so their saturation is unsure, and a real face may go on reacting."}, {"member": "TiBr4", "note": "None up to 923 K in RPBE. With shared crowding, none. Near or below the simulated amounts of Si*, DFT's layers rebuild the face or react, so their saturation is unsure, and a real face may go on reacting.", "rev-vdW-DF2": 373.0, "r²SCAN+rVV10": 373.0, "optB88-vdW": 498.0}, {"member": "TiCl4", "note": "None up to 923 K in RPBE. With shared crowding, none. Near or below the simulated amounts of Si*, DFT's layers rebuild the face or react, so their saturation is unsure, and a real face may go on reacting.", "rev-vdW-DF2": 523.0, "r²SCAN+rVV10": 548.0, "optB88-vdW": 523.0}, {"member": "TiCpCl3", "note": "None up to 923 K in rev-vdW-DF2, r²SCAN+rVV10, optB88-vdW and RPBE. The precursor's carbon has no sink in the model's main runs, so any that stays shuts the face, and limits the growth by assumption. A lack of deposition by the precursor alone, or a window's upper end, is therefore no sign that it's stable. In the other limit, if its carbon can also become graphite with no barrier, which may be too easy, the precursor alone first goes on depositing at 475 °C in rev-vdW-DF2. Only bare C atoms and chains become graphite, so any other fragments can jam the face, and delay that by over 100 K. Near or below the simulated amounts of Si*, DFT's layers rebuild the face or react, so their saturation is unsure, and a real face may go on reacting."}, {"member": "TiF4", "note": "None up to 923 K in RPBE. With shared crowding, none. TiF3 leaves as fast as its vapour pressure in the model allows at 375 to 425 °C in r²SCAN+rVV10; 325 to 350 °C in optB88-vdW. That rate is an upper bound, and the pressure can be several powers of ten off, so any etching, onset or end of growth there is unsure. In rev-vdW-DF2 at 375 to 400 °C a dose converts or removes nearly all of the main solid in the one layer within reach, so with a deeper reach it might go on. Near or below the simulated amounts of F* and Si*, DFT's layers rebuild the face or react, so their saturation is unsure, and a real face may go on reacting.", "rev-vdW-DF2": 523.0, "r²SCAN+rVV10": 523.0, "optB88-vdW": 498.0}, {"member": "TiI4", "note": "None up to 923 K in RPBE. With shared crowding, none. Near or below the simulated amounts of Si*, DFT's layers rebuild the face or react, so their saturation is unsure, and a real face may go on reacting.", "rev-vdW-DF2": 623.0, "r²SCAN+rVV10": 698.0, "optB88-vdW": 548.0}], "agreement": {"margin": 25.0, "all methods": {"on_each_member's_sign": {"agree": 4, "disagree": 0}, "on_each_pair's_order": {"agree": 2, "disagree": 0, "too_close_to_tell": 4}}, "r²SCAN+rVV10 against rev-vdW-DF2": {"on_each_member's_sign": {"agree": 4, "disagree": 0}, "on_each_pair's_order": {"agree": 5, "disagree": 0, "too_close_to_tell": 1}, "mean_difference": 25.0, "mean_absolute_difference_as_percent_of_the_mean_size": 4.9, "mean_absolute_difference_in_changes_between_members_as_percent_of_their_mean_size": 33.3}, "optB88-vdW against rev-vdW-DF2": {"on_each_member's_sign": {"agree": 4, "disagree": 0}, "on_each_pair's_order": {"agree": 2, "disagree": 0, "too_close_to_tell": 4}, "mean_difference": 6.25, "mean_absolute_difference_as_percent_of_the_mean_size": 11.0, "mean_absolute_difference_in_changes_between_members_as_percent_of_their_mean_size": 83.3}}}, {"quantity": "the lowest temperature at which the precursor by itself goes on depositing its metal, or a carbide, nitride, oxide or phosphide of it, in K", "methods_and_checks": ["Our own mean-field simulations of thermal ALD on one face of the film, every 25 °C from 50 to 650 °C, with rate constants from plane-wave DFT: rev-vdW-DF2's structures and vibrations, and each functional's single points. Doses are 10 Pa of the precursor for 2 s and 100 Pa of each co-reactant for 10 s. optB88-vdW is close kin to rev-vdW-DF2, and RPBE has no dispersion, which can give a molecule a false barrier to landing. The model has only the film's own surface and buries free carbon only where a quantity says so, so it can miss the decomposition that ends a real window. It assumes that by-products never return, so that an uphill cycle can run, that a dose of Si or B limits itself, and that just one layer of a compound film can react in a cycle, and mixes freely. It also assumes that H and a co-reactant's own species don't crowd the precursor's, though in DFT's layers they do. Many windows rest on that, so a note gives rev-vdW-DF2's value with shared crowding where it differs. Each cycle has its own list of steps, whose choice can change a carbon-bearing precursor's growth hundreds of times, and decide whether there is any. A full layer can jam, since a step's products need their whole size in it, which can give a false lack of growth. Growth counts as the film's where it's near its composition, the precursor doesn't go on depositing with its residues, and no one foreign solid stays favoured, with over one atom a nm² of its foreign elements on the face, through all the doses (in unlimited growth, the precursor's) of the last cycle, or of most of the last ones where they swing. One usually is after some dose, so a real film may be impure. Growth doesn't count as self-limited where a longer dose of the precursor, or of a co-reactant with Al or Zn, was found to raise the deposit steeply, to several layers. All four functionals put every checked deposition from a halide, a carbonyl or RuO4 too far uphill, by about half of its enthalpy's mean size, so a lack of growth, or etching, may be false even where they agree. This model missed our pass mark against published processes (70% of each outcome right, and temperatures within 50 K, better than guessing their median and 75% in order). So did an earlier version, whose cases guided its changes. It ran at its own doses, on flat faces, and is fitted to no case, but wasn't built blind to any. Growth counted, self-limited or not, at any temperature that the paper tried, unless one foreign solid stayed favoured. The figures are rev-vdW-DF2's. Its new cases are too few for a pass. Of 6 processes that grew the metal, it grew it in 3, but all of those are just old cases with one more dose. In 6 that grew an oxide or a nitride, it grew no metal, but nothing else either. For 7 precursors, its temperatures of decomposition were a mean 219 K from the published ones (42% of the absolute temperature; +162 K with its sign), or 120 K (23%; +40 K) if their carbon can become graphite, against 85 K for guessing their median. Many of the published ones are only upper bounds, and one is disputed. On the old cases, which are no test of the changes, it grew the metal in 19 of the 24 that did (RPBE in 4, and rev-vdW-DF2 in 2 if every adsorbate crowds every other), and wrongly in 3 of the 11 that didn't. It was off by 78 K (16%; +58 K) in 18 lowest reported temperatures of growth, against 47 K for guessing, and by 267 K (50%; +255 K) in 8 of decomposition, or 126 K (24%; +37 K) with graphite, against 86 K. Temperatures outside 50 to 650 °C count as those ends, and without graphite 9 of the 15 precursors didn't decompose below 650 °C. Most of the processes that grew the metal burn the ligands of Ru, Rh or Ir, and none confirms the model's growth from a chloride, or of a silicide or an aluminide. The model also missed our pass mark on published processes for Co, Cu, Ni, Pt, W and four nitrides, with no silicide or aluminide among them. They were listed beforehand, but the model was then changed after runs on closely related cycles, and a few weren't calculated. In rev-vdW-DF2 it grew the metal in 13 of 15 that did (7 if every adsorbate crowds every other, and 4 in RPBE), though two of those were only a Cu precursor's own decomposition. The count stayed at 13 until more of nitrogen's steps were added, which made it 14, but that came after these results had been seen, so the gain is no test. It grew the metal in just 2 of 12 more that had been set aside as poorer tests. It grew a conducting nitride in 2 of 10 that did, and only from 450 °C. Of 28 that gave an oxide, another nitride or nothing, it wrongly grew the conductor in 11 (4 with that crowding), and nothing in 14. With O₂ or O₃ as the only co-reactant, all 12 processes of Co, Cu, Ni and W really gave oxides, but it gave the metal in 7. It was off by a mean 122 K (23% of the absolute temperature; +89 K with its sign) in 11 lowest reported temperatures of growth, most of all on the nitrides, against 79 K for guessing their median. In 11 temperatures of decomposition, many only bounds and none on Cu or Ni, it was off by 264 K (51%; +264 K), or 135 K (26%; +84 K) with graphite, against 66 K. Those figures count as 650 °C the 2 that didn't grow below that, and the 7 that didn't decompose (1 with graphite)."], "members": [{"member": "Ti(C6H6)2", "note": "No temperature can be given in rev-vdW-DF2, r²SCAN+rVV10, optB88-vdW and RPBE. The precursor's carbon has no sink in the model's main runs, so any that stays shuts the face, and limits the growth by assumption. A lack of deposition by the precursor alone, or a window's upper end, is therefore no sign that it's stable. In the other limit, if its carbon can also become graphite with no barrier, which may be too easy, the precursor alone first goes on depositing at 425 °C in rev-vdW-DF2. Only bare C atoms and chains become graphite, so any other fragments can jam the face, and delay that by over 100 K."}, {"member": "Ti(CH3)2Cp2", "note": "No temperature can be given in rev-vdW-DF2, r²SCAN+rVV10, optB88-vdW and RPBE. The precursor's carbon has no sink in the model's main runs, so any that stays shuts the face, and limits the growth by assumption. A lack of deposition by the precursor alone, or a window's upper end, is therefore no sign that it's stable. In the other limit, if its carbon can also become graphite with no barrier, which may be too easy, the precursor alone first goes on depositing at 475 °C in rev-vdW-DF2. Only bare C atoms and chains become graphite, so any other fragments can jam the face, and delay that by over 100 K."}, {"member": "Ti(CH3)Cl3", "note": "No temperature can be given in rev-vdW-DF2, r²SCAN+rVV10, optB88-vdW and RPBE. The precursor's carbon has no sink in the model's main runs, so any that stays shuts the face, and limits the growth by assumption. A lack of deposition by the precursor alone, or a window's upper end, is therefore no sign that it's stable. Only bare C atoms and chains become graphite, so any other fragments can jam the face, and delay that by over 100 K. Near or below the simulated amounts of C*, DFT's layers rebuild the face or react, so their saturation is unsure, and a real face may go on reacting."}, {"member": "Ti(CH3CH(CH3)O)4", "note": "No temperature can be given in rev-vdW-DF2, r²SCAN+rVV10, optB88-vdW and RPBE. The precursor's carbon has no sink in the model's main runs, so any that stays shuts the face, and limits the growth by assumption. A lack of deposition by the precursor alone, or a window's upper end, is therefore no sign that it's stable. In the other limit, if its carbon can also become graphite with no barrier, which may be too easy, the precursor alone first goes on depositing at 650 °C in rev-vdW-DF2. Only bare C atoms and chains become graphite, so any other fragments can jam the face, and delay that by over 100 K. Near or below the simulated amounts of O*, DFT's layers rebuild the face or react, so their saturation is unsure, and a real face may go on reacting."}, {"member": "Ti(N(CH3)2)2Cl2", "note": "No temperature can be given in RPBE. Any metal from the precursor by itself grows at this compound face's rates, though it would soon cover the face, so such growth may be false. The precursor's carbon has no sink in the model's main runs, so any that stays shuts the face, and limits the growth by assumption. A lack of deposition by the precursor alone, or a window's upper end, is therefore no sign that it's stable. Only bare C atoms and chains become graphite, so any other fragments can jam the face, and delay that by over 100 K. Near or below the simulated amounts of C*, DFT's layers rebuild the face or react, so their saturation is unsure, and a real face may go on reacting.", "rev-vdW-DF2": 523.0, "r²SCAN+rVV10": 573.0, "optB88-vdW": 548.0}, {"member": "Ti(N(CH3)2)3Cp", "note": "No temperature can be given in rev-vdW-DF2, r²SCAN+rVV10, optB88-vdW and RPBE. The precursor's carbon has no sink in the model's main runs, so any that stays shuts the face, and limits the growth by assumption. A lack of deposition by the precursor alone, or a window's upper end, is therefore no sign that it's stable. In the other limit, if its carbon can also become graphite with no barrier, which may be too easy, the precursor alone first goes on depositing at 575 °C in rev-vdW-DF2. Only bare C atoms and chains become graphite, so any other fragments can jam the face, and delay that by over 100 K."}, {"member": "Ti(N(CH3)2)4", "note": "No temperature can be given in RPBE. With shared crowding, 448 K. Any metal from the precursor by itself grows at this compound face's rates, though it would soon cover the face, so such growth may be false. The precursor's carbon has no sink in the model's main runs, so any that stays shuts the face, and limits the growth by assumption. A lack of deposition by the precursor alone, or a window's upper end, is therefore no sign that it's stable. Only bare C atoms and chains become graphite, so any other fragments can jam the face, and delay that by over 100 K. Near or below the simulated amounts of C*, DFT's layers rebuild the face or react, so their saturation is unsure, and a real face may go on reacting.", "rev-vdW-DF2": 523.0, "r²SCAN+rVV10": 523.0}, {"member": "TiBr4", "note": "None up to 923 K in rev-vdW-DF2, r²SCAN+rVV10, optB88-vdW and RPBE."}, {"member": "TiCl4", "note": "None up to 923 K in rev-vdW-DF2, r²SCAN+rVV10, optB88-vdW and RPBE."}, {"member": "TiCpCl3", "note": "No temperature can be given in rev-vdW-DF2, r²SCAN+rVV10, optB88-vdW and RPBE. The precursor's carbon has no sink in the model's main runs, so any that stays shuts the face, and limits the growth by assumption. A lack of deposition by the precursor alone, or a window's upper end, is therefore no sign that it's stable. In the other limit, if its carbon can also become graphite with no barrier, which may be too easy, the precursor alone first goes on depositing at 475 °C in rev-vdW-DF2. Only bare C atoms and chains become graphite, so any other fragments can jam the face, and delay that by over 100 K."}, {"member": "TiF4", "note": "None up to 923 K in rev-vdW-DF2, r²SCAN+rVV10, optB88-vdW and RPBE. TiF3 leaves as fast as its vapour pressure in the model allows at 375 to 400 °C in r²SCAN+rVV10; 325 to 350 °C in optB88-vdW. That rate is an upper bound, and the pressure can be several powers of ten off, so any etching, onset or end of growth there is unsure. Near or below the simulated amounts of F*, DFT's layers rebuild the face or react, so their saturation is unsure, and a real face may go on reacting."}, {"member": "TiI4", "note": "None up to 923 K in rev-vdW-DF2, r²SCAN+rVV10, optB88-vdW and RPBE."}]}, {"quantity": "the lowest temperature at which one dose of the precursor by itself leaves a C atom a nm² in broken ligands, in K", "methods_and_checks": ["Our own mean-field simulations of thermal ALD on one face of the film, every 25 °C from 50 to 650 °C, with rate constants from plane-wave DFT: rev-vdW-DF2's structures and vibrations, and each functional's single points. Doses are 10 Pa of the precursor for 2 s and 100 Pa of each co-reactant for 10 s. optB88-vdW is close kin to rev-vdW-DF2, and RPBE has no dispersion, which can give a molecule a false barrier to landing. The model has only the film's own surface and buries free carbon only where a quantity says so, so it can miss the decomposition that ends a real window. It assumes that by-products never return, so that an uphill cycle can run, that a dose of Si or B limits itself, and that just one layer of a compound film can react in a cycle, and mixes freely. It also assumes that H and a co-reactant's own species don't crowd the precursor's, though in DFT's layers they do. Many windows rest on that, so a note gives rev-vdW-DF2's value with shared crowding where it differs. Each cycle has its own list of steps, whose choice can change a carbon-bearing precursor's growth hundreds of times, and decide whether there is any. A full layer can jam, since a step's products need their whole size in it, which can give a false lack of growth. Growth counts as the film's where it's near its composition, the precursor doesn't go on depositing with its residues, and no one foreign solid stays favoured, with over one atom a nm² of its foreign elements on the face, through all the doses (in unlimited growth, the precursor's) of the last cycle, or of most of the last ones where they swing. One usually is after some dose, so a real film may be impure. Growth doesn't count as self-limited where a longer dose of the precursor, or of a co-reactant with Al or Zn, was found to raise the deposit steeply, to several layers. All four functionals put every checked deposition from a halide, a carbonyl or RuO4 too far uphill, by about half of its enthalpy's mean size, so a lack of growth, or etching, may be false even where they agree. This model missed our pass mark against published processes (70% of each outcome right, and temperatures within 50 K, better than guessing their median and 75% in order). So did an earlier version, whose cases guided its changes. It ran at its own doses, on flat faces, and is fitted to no case, but wasn't built blind to any. Growth counted, self-limited or not, at any temperature that the paper tried, unless one foreign solid stayed favoured. The figures are rev-vdW-DF2's. Its new cases are too few for a pass. Of 6 processes that grew the metal, it grew it in 3, but all of those are just old cases with one more dose. In 6 that grew an oxide or a nitride, it grew no metal, but nothing else either. For 7 precursors, its temperatures of decomposition were a mean 219 K from the published ones (42% of the absolute temperature; +162 K with its sign), or 120 K (23%; +40 K) if their carbon can become graphite, against 85 K for guessing their median. Many of the published ones are only upper bounds, and one is disputed. On the old cases, which are no test of the changes, it grew the metal in 19 of the 24 that did (RPBE in 4, and rev-vdW-DF2 in 2 if every adsorbate crowds every other), and wrongly in 3 of the 11 that didn't. It was off by 78 K (16%; +58 K) in 18 lowest reported temperatures of growth, against 47 K for guessing, and by 267 K (50%; +255 K) in 8 of decomposition, or 126 K (24%; +37 K) with graphite, against 86 K. Temperatures outside 50 to 650 °C count as those ends, and without graphite 9 of the 15 precursors didn't decompose below 650 °C. Most of the processes that grew the metal burn the ligands of Ru, Rh or Ir, and none confirms the model's growth from a chloride, or of a silicide or an aluminide. The model also missed our pass mark on published processes for Co, Cu, Ni, Pt, W and four nitrides, with no silicide or aluminide among them. They were listed beforehand, but the model was then changed after runs on closely related cycles, and a few weren't calculated. In rev-vdW-DF2 it grew the metal in 13 of 15 that did (7 if every adsorbate crowds every other, and 4 in RPBE), though two of those were only a Cu precursor's own decomposition. The count stayed at 13 until more of nitrogen's steps were added, which made it 14, but that came after these results had been seen, so the gain is no test. It grew the metal in just 2 of 12 more that had been set aside as poorer tests. It grew a conducting nitride in 2 of 10 that did, and only from 450 °C. Of 28 that gave an oxide, another nitride or nothing, it wrongly grew the conductor in 11 (4 with that crowding), and nothing in 14. With O₂ or O₃ as the only co-reactant, all 12 processes of Co, Cu, Ni and W really gave oxides, but it gave the metal in 7. It was off by a mean 122 K (23% of the absolute temperature; +89 K with its sign) in 11 lowest reported temperatures of growth, most of all on the nitrides, against 79 K for guessing their median. In 11 temperatures of decomposition, many only bounds and none on Cu or Ni, it was off by 264 K (51%; +264 K), or 135 K (26%; +84 K) with graphite, against 66 K. Those figures count as 650 °C the 2 that didn't grow below that, and the 7 that didn't decompose (1 with graphite)."], "members": [{"member": "Ti(C6H6)2", "note": "None up to 923 K in RPBE. Perhaps lower in rev-vdW-DF2, r²SCAN+rVV10 and optB88-vdW. The precursor's carbon has no sink in the model's main runs, so any that stays shuts the face, and limits the growth by assumption. A lack of deposition by the precursor alone, or a window's upper end, is therefore no sign that it's stable. In the other limit, if its carbon can also become graphite with no barrier, which may be too easy, the precursor alone first goes on depositing at 425 °C in rev-vdW-DF2. Only bare C atoms and chains become graphite, so any other fragments can jam the face, and delay that by over 100 K.", "rev-vdW-DF2": 323.0, "r²SCAN+rVV10": 323.0, "optB88-vdW": 323.0}, {"member": "Ti(CH3)2Cp2", "note": "None up to 923 K in RPBE. Perhaps lower in rev-vdW-DF2, r²SCAN+rVV10 and optB88-vdW. The precursor's carbon has no sink in the model's main runs, so any that stays shuts the face, and limits the growth by assumption. A lack of deposition by the precursor alone, or a window's upper end, is therefore no sign that it's stable. In the other limit, if its carbon can also become graphite with no barrier, which may be too easy, the precursor alone first goes on depositing at 475 °C in rev-vdW-DF2. Only bare C atoms and chains become graphite, so any other fragments can jam the face, and delay that by over 100 K.", "rev-vdW-DF2": 323.0, "r²SCAN+rVV10": 323.0, "optB88-vdW": 323.0}, {"member": "Ti(CH3)Cl3", "note": "None up to 923 K in RPBE. Perhaps lower in rev-vdW-DF2, r²SCAN+rVV10 and optB88-vdW. The precursor's carbon has no sink in the model's main runs, so any that stays shuts the face, and limits the growth by assumption. A lack of deposition by the precursor alone, or a window's upper end, is therefore no sign that it's stable. Only bare C atoms and chains become graphite, so any other fragments can jam the face, and delay that by over 100 K. Near or below the simulated amounts of C*, DFT's layers rebuild the face or react, so their saturation is unsure, and a real face may go on reacting.", "rev-vdW-DF2": 323.0, "r²SCAN+rVV10": 323.0, "optB88-vdW": 323.0}, {"member": "Ti(CH3CH(CH3)O)4", "note": "None up to 923 K in RPBE. With shared crowding, 398 K. The precursor's carbon has no sink in the model's main runs, so any that stays shuts the face, and limits the growth by assumption. A lack of deposition by the precursor alone, or a window's upper end, is therefore no sign that it's stable. In the other limit, if its carbon can also become graphite with no barrier, which may be too easy, the precursor alone first goes on depositing at 650 °C in rev-vdW-DF2. Only bare C atoms and chains become graphite, so any other fragments can jam the face, and delay that by over 100 K. Near or below the simulated amounts of O*, DFT's layers rebuild the face or react, so their saturation is unsure, and a real face may go on reacting.", "rev-vdW-DF2": 373.0, "r²SCAN+rVV10": 398.0, "optB88-vdW": 398.0}, {"member": "Ti(N(CH3)2)2Cl2", "note": "None up to 923 K in RPBE. With shared crowding, 398 K. Any metal from the precursor by itself grows at this compound face's rates, though it would soon cover the face, so such growth may be false. The precursor's carbon has no sink in the model's main runs, so any that stays shuts the face, and limits the growth by assumption. A lack of deposition by the precursor alone, or a window's upper end, is therefore no sign that it's stable. Only bare C atoms and chains become graphite, so any other fragments can jam the face, and delay that by over 100 K. Near or below the simulated amounts of C*, DFT's layers rebuild the face or react, so their saturation is unsure, and a real face may go on reacting.", "rev-vdW-DF2": 373.0, "r²SCAN+rVV10": 423.0, "optB88-vdW": 423.0}, {"member": "Ti(N(CH3)2)3Cp", "note": "None up to 923 K in RPBE. With shared crowding, 423 K. The precursor's carbon has no sink in the model's main runs, so any that stays shuts the face, and limits the growth by assumption. A lack of deposition by the precursor alone, or a window's upper end, is therefore no sign that it's stable. In the other limit, if its carbon can also become graphite with no barrier, which may be too easy, the precursor alone first goes on depositing at 575 °C in rev-vdW-DF2. Only bare C atoms and chains become graphite, so any other fragments can jam the face, and delay that by over 100 K.", "rev-vdW-DF2": 398.0, "r²SCAN+rVV10": 423.0, "optB88-vdW": 423.0}, {"member": "Ti(N(CH3)2)4", "note": "None up to 923 K in RPBE. Perhaps lower in rev-vdW-DF2 and optB88-vdW. Any metal from the precursor by itself grows at this compound face's rates, though it would soon cover the face, so such growth may be false. The precursor's carbon has no sink in the model's main runs, so any that stays shuts the face, and limits the growth by assumption. A lack of deposition by the precursor alone, or a window's upper end, is therefore no sign that it's stable. Only bare C atoms and chains become graphite, so any other fragments can jam the face, and delay that by over 100 K. Near or below the simulated amounts of C*, DFT's layers rebuild the face or react, so their saturation is unsure, and a real face may go on reacting.", "rev-vdW-DF2": 323.0, "r²SCAN+rVV10": 348.0, "optB88-vdW": 323.0}, {"member": "TiCpCl3", "note": "None up to 923 K in RPBE. The precursor's carbon has no sink in the model's main runs, so any that stays shuts the face, and limits the growth by assumption. A lack of deposition by the precursor alone, or a window's upper end, is therefore no sign that it's stable. In the other limit, if its carbon can also become graphite with no barrier, which may be too easy, the precursor alone first goes on depositing at 475 °C in rev-vdW-DF2. Only bare C atoms and chains become graphite, so any other fragments can jam the face, and delay that by over 100 K.", "rev-vdW-DF2": 623.0, "r²SCAN+rVV10": 648.0}]}, {"quantity": "the lowest temperature at which the precursor by itself goes on depositing if its carbon can also become graphite with no barrier, in K", "methods_and_checks": ["Our own mean-field simulations of thermal ALD on one face of the film, every 25 °C from 50 to 650 °C, with rate constants from plane-wave DFT: rev-vdW-DF2's structures and vibrations, and each functional's single points. Doses are 10 Pa of the precursor for 2 s and 100 Pa of each co-reactant for 10 s. optB88-vdW is close kin to rev-vdW-DF2, and RPBE has no dispersion, which can give a molecule a false barrier to landing. The model has only the film's own surface and buries free carbon only where a quantity says so, so it can miss the decomposition that ends a real window. It assumes that by-products never return, so that an uphill cycle can run, that a dose of Si or B limits itself, and that just one layer of a compound film can react in a cycle, and mixes freely. It also assumes that H and a co-reactant's own species don't crowd the precursor's, though in DFT's layers they do. Many windows rest on that, so a note gives rev-vdW-DF2's value with shared crowding where it differs. Each cycle has its own list of steps, whose choice can change a carbon-bearing precursor's growth hundreds of times, and decide whether there is any. A full layer can jam, since a step's products need their whole size in it, which can give a false lack of growth. Growth counts as the film's where it's near its composition, the precursor doesn't go on depositing with its residues, and no one foreign solid stays favoured, with over one atom a nm² of its foreign elements on the face, through all the doses (in unlimited growth, the precursor's) of the last cycle, or of most of the last ones where they swing. One usually is after some dose, so a real film may be impure. Growth doesn't count as self-limited where a longer dose of the precursor, or of a co-reactant with Al or Zn, was found to raise the deposit steeply, to several layers. All four functionals put every checked deposition from a halide, a carbonyl or RuO4 too far uphill, by about half of its enthalpy's mean size, so a lack of growth, or etching, may be false even where they agree. This model missed our pass mark against published processes (70% of each outcome right, and temperatures within 50 K, better than guessing their median and 75% in order). So did an earlier version, whose cases guided its changes. It ran at its own doses, on flat faces, and is fitted to no case, but wasn't built blind to any. Growth counted, self-limited or not, at any temperature that the paper tried, unless one foreign solid stayed favoured. The figures are rev-vdW-DF2's. Its new cases are too few for a pass. Of 6 processes that grew the metal, it grew it in 3, but all of those are just old cases with one more dose. In 6 that grew an oxide or a nitride, it grew no metal, but nothing else either. For 7 precursors, its temperatures of decomposition were a mean 219 K from the published ones (42% of the absolute temperature; +162 K with its sign), or 120 K (23%; +40 K) if their carbon can become graphite, against 85 K for guessing their median. Many of the published ones are only upper bounds, and one is disputed. On the old cases, which are no test of the changes, it grew the metal in 19 of the 24 that did (RPBE in 4, and rev-vdW-DF2 in 2 if every adsorbate crowds every other), and wrongly in 3 of the 11 that didn't. It was off by 78 K (16%; +58 K) in 18 lowest reported temperatures of growth, against 47 K for guessing, and by 267 K (50%; +255 K) in 8 of decomposition, or 126 K (24%; +37 K) with graphite, against 86 K. Temperatures outside 50 to 650 °C count as those ends, and without graphite 9 of the 15 precursors didn't decompose below 650 °C. Most of the processes that grew the metal burn the ligands of Ru, Rh or Ir, and none confirms the model's growth from a chloride, or of a silicide or an aluminide. The model also missed our pass mark on published processes for Co, Cu, Ni, Pt, W and four nitrides, with no silicide or aluminide among them. They were listed beforehand, but the model was then changed after runs on closely related cycles, and a few weren't calculated. In rev-vdW-DF2 it grew the metal in 13 of 15 that did (7 if every adsorbate crowds every other, and 4 in RPBE), though two of those were only a Cu precursor's own decomposition. The count stayed at 13 until more of nitrogen's steps were added, which made it 14, but that came after these results had been seen, so the gain is no test. It grew the metal in just 2 of 12 more that had been set aside as poorer tests. It grew a conducting nitride in 2 of 10 that did, and only from 450 °C. Of 28 that gave an oxide, another nitride or nothing, it wrongly grew the conductor in 11 (4 with that crowding), and nothing in 14. With O₂ or O₃ as the only co-reactant, all 12 processes of Co, Cu, Ni and W really gave oxides, but it gave the metal in 7. It was off by a mean 122 K (23% of the absolute temperature; +89 K with its sign) in 11 lowest reported temperatures of growth, most of all on the nitrides, against 79 K for guessing their median. In 11 temperatures of decomposition, many only bounds and none on Cu or Ni, it was off by 264 K (51%; +264 K), or 135 K (26%; +84 K) with graphite, against 66 K. Those figures count as 650 °C the 2 that didn't grow below that, and the 7 that didn't decompose (1 with graphite)."], "members": [{"member": "Ti(C6H6)2", "note": "No temperature can be given in RPBE. The precursor's carbon has no sink in the model's main runs, so any that stays shuts the face, and limits the growth by assumption. A lack of deposition by the precursor alone, or a window's upper end, is therefore no sign that it's stable. In the other limit, if its carbon can also become graphite with no barrier, which may be too easy, the precursor alone first goes on depositing at 425 °C in rev-vdW-DF2. Only bare C atoms and chains become graphite, so any other fragments can jam the face, and delay that by over 100 K.", "rev-vdW-DF2": 698.0, "r²SCAN+rVV10": 748.0, "optB88-vdW": 723.0}, {"member": "Ti(CH3)2Cp2", "note": "No temperature can be given in RPBE. The precursor's carbon has no sink in the model's main runs, so any that stays shuts the face, and limits the growth by assumption. A lack of deposition by the precursor alone, or a window's upper end, is therefore no sign that it's stable. In the other limit, if its carbon can also become graphite with no barrier, which may be too easy, the precursor alone first goes on depositing at 475 °C in rev-vdW-DF2. Only bare C atoms and chains become graphite, so any other fragments can jam the face, and delay that by over 100 K.", "rev-vdW-DF2": 748.0, "r²SCAN+rVV10": 748.0, "optB88-vdW": 723.0}, {"member": "Ti(CH3)Cl3", "note": "No temperature can be given in RPBE. The precursor's carbon has no sink in the model's main runs, so any that stays shuts the face, and limits the growth by assumption. A lack of deposition by the precursor alone, or a window's upper end, is therefore no sign that it's stable. Only bare C atoms and chains become graphite, so any other fragments can jam the face, and delay that by over 100 K. Near or below the simulated amounts of C*, DFT's layers rebuild the face or react, so their saturation is unsure, and a real face may go on reacting.", "r²SCAN+rVV10": 523.0}, {"member": "Ti(CH3CH(CH3)O)4", "note": "No temperature can be given in r²SCAN+rVV10, optB88-vdW and RPBE. With shared crowding, none. The precursor's carbon has no sink in the model's main runs, so any that stays shuts the face, and limits the growth by assumption. A lack of deposition by the precursor alone, or a window's upper end, is therefore no sign that it's stable. In the other limit, if its carbon can also become graphite with no barrier, which may be too easy, the precursor alone first goes on depositing at 650 °C in rev-vdW-DF2. Only bare C atoms and chains become graphite, so any other fragments can jam the face, and delay that by over 100 K. Near or below the simulated amounts of O*, DFT's layers rebuild the face or react, so their saturation is unsure, and a real face may go on reacting.", "rev-vdW-DF2": 923.0}, {"member": "Ti(N(CH3)2)2Cl2", "note": "No temperature can be given in RPBE. Any metal from the precursor by itself grows at this compound face's rates, though it would soon cover the face, so such growth may be false. The precursor's carbon has no sink in the model's main runs, so any that stays shuts the face, and limits the growth by assumption. A lack of deposition by the precursor alone, or a window's upper end, is therefore no sign that it's stable. Only bare C atoms and chains become graphite, so any other fragments can jam the face, and delay that by over 100 K. Near or below the simulated amounts of C*, DFT's layers rebuild the face or react, so their saturation is unsure, and a real face may go on reacting.", "rev-vdW-DF2": 498.0, "r²SCAN+rVV10": 523.0, "optB88-vdW": 498.0}, {"member": "Ti(N(CH3)2)3Cp", "note": "No temperature can be given in RPBE. With shared crowding, none. The precursor's carbon has no sink in the model's main runs, so any that stays shuts the face, and limits the growth by assumption. A lack of deposition by the precursor alone, or a window's upper end, is therefore no sign that it's stable. In the other limit, if its carbon can also become graphite with no barrier, which may be too easy, the precursor alone first goes on depositing at 575 °C in rev-vdW-DF2. Only bare C atoms and chains become graphite, so any other fragments can jam the face, and delay that by over 100 K.", "rev-vdW-DF2": 848.0, "r²SCAN+rVV10": 773.0, "optB88-vdW": 723.0}, {"member": "Ti(N(CH3)2)4", "note": "No temperature can be given in RPBE. Any metal from the precursor by itself grows at this compound face's rates, though it would soon cover the face, so such growth may be false. The precursor's carbon has no sink in the model's main runs, so any that stays shuts the face, and limits the growth by assumption. A lack of deposition by the precursor alone, or a window's upper end, is therefore no sign that it's stable. Only bare C atoms and chains become graphite, so any other fragments can jam the face, and delay that by over 100 K. Near or below the simulated amounts of C*, DFT's layers rebuild the face or react, so their saturation is unsure, and a real face may go on reacting.", "rev-vdW-DF2": 423.0, "r²SCAN+rVV10": 448.0, "optB88-vdW": 423.0}, {"member": "TiCpCl3", "note": "No temperature can be given in RPBE. With shared crowding, 923 K. The precursor's carbon has no sink in the model's main runs, so any that stays shuts the face, and limits the growth by assumption. A lack of deposition by the precursor alone, or a window's upper end, is therefore no sign that it's stable. In the other limit, if its carbon can also become graphite with no barrier, which may be too easy, the precursor alone first goes on depositing at 475 °C in rev-vdW-DF2. Only bare C atoms and chains become graphite, so any other fragments can jam the face, and delay that by over 100 K.", "rev-vdW-DF2": 748.0, "r²SCAN+rVV10": 773.0, "optB88-vdW": 723.0}]}, {"quantity": "the width of the film's window of self-limited growth up to 400 °C, in K (25 for each temperature in it)", "methods_and_checks": ["Our own mean-field simulations of thermal ALD on one face of the film, every 25 °C from 50 to 650 °C, with rate constants from plane-wave DFT: rev-vdW-DF2's structures and vibrations, and each functional's single points. Doses are 10 Pa of the precursor for 2 s and 100 Pa of each co-reactant for 10 s. optB88-vdW is close kin to rev-vdW-DF2, and RPBE has no dispersion, which can give a molecule a false barrier to landing. The model has only the film's own surface and buries free carbon only where a quantity says so, so it can miss the decomposition that ends a real window. It assumes that by-products never return, so that an uphill cycle can run, that a dose of Si or B limits itself, and that just one layer of a compound film can react in a cycle, and mixes freely. It also assumes that H and a co-reactant's own species don't crowd the precursor's, though in DFT's layers they do. Many windows rest on that, so a note gives rev-vdW-DF2's value with shared crowding where it differs. Each cycle has its own list of steps, whose choice can change a carbon-bearing precursor's growth hundreds of times, and decide whether there is any. A full layer can jam, since a step's products need their whole size in it, which can give a false lack of growth. Growth counts as the film's where it's near its composition, the precursor doesn't go on depositing with its residues, and no one foreign solid stays favoured, with over one atom a nm² of its foreign elements on the face, through all the doses (in unlimited growth, the precursor's) of the last cycle, or of most of the last ones where they swing. One usually is after some dose, so a real film may be impure. Growth doesn't count as self-limited where a longer dose of the precursor, or of a co-reactant with Al or Zn, was found to raise the deposit steeply, to several layers. All four functionals put every checked deposition from a halide, a carbonyl or RuO4 too far uphill, by about half of its enthalpy's mean size, so a lack of growth, or etching, may be false even where they agree. This model missed our pass mark against published processes (70% of each outcome right, and temperatures within 50 K, better than guessing their median and 75% in order). So did an earlier version, whose cases guided its changes. It ran at its own doses, on flat faces, and is fitted to no case, but wasn't built blind to any. Growth counted, self-limited or not, at any temperature that the paper tried, unless one foreign solid stayed favoured. The figures are rev-vdW-DF2's. Its new cases are too few for a pass. Of 6 processes that grew the metal, it grew it in 3, but all of those are just old cases with one more dose. In 6 that grew an oxide or a nitride, it grew no metal, but nothing else either. For 7 precursors, its temperatures of decomposition were a mean 219 K from the published ones (42% of the absolute temperature; +162 K with its sign), or 120 K (23%; +40 K) if their carbon can become graphite, against 85 K for guessing their median. Many of the published ones are only upper bounds, and one is disputed. On the old cases, which are no test of the changes, it grew the metal in 19 of the 24 that did (RPBE in 4, and rev-vdW-DF2 in 2 if every adsorbate crowds every other), and wrongly in 3 of the 11 that didn't. It was off by 78 K (16%; +58 K) in 18 lowest reported temperatures of growth, against 47 K for guessing, and by 267 K (50%; +255 K) in 8 of decomposition, or 126 K (24%; +37 K) with graphite, against 86 K. Temperatures outside 50 to 650 °C count as those ends, and without graphite 9 of the 15 precursors didn't decompose below 650 °C. Most of the processes that grew the metal burn the ligands of Ru, Rh or Ir, and none confirms the model's growth from a chloride, or of a silicide or an aluminide. The model also missed our pass mark on published processes for Co, Cu, Ni, Pt, W and four nitrides, with no silicide or aluminide among them. They were listed beforehand, but the model was then changed after runs on closely related cycles, and a few weren't calculated. In rev-vdW-DF2 it grew the metal in 13 of 15 that did (7 if every adsorbate crowds every other, and 4 in RPBE), though two of those were only a Cu precursor's own decomposition. The count stayed at 13 until more of nitrogen's steps were added, which made it 14, but that came after these results had been seen, so the gain is no test. It grew the metal in just 2 of 12 more that had been set aside as poorer tests. It grew a conducting nitride in 2 of 10 that did, and only from 450 °C. Of 28 that gave an oxide, another nitride or nothing, it wrongly grew the conductor in 11 (4 with that crowding), and nothing in 14. With O₂ or O₃ as the only co-reactant, all 12 processes of Co, Cu, Ni and W really gave oxides, but it gave the metal in 7. It was off by a mean 122 K (23% of the absolute temperature; +89 K with its sign) in 11 lowest reported temperatures of growth, most of all on the nitrides, against 79 K for guessing their median. In 11 temperatures of decomposition, many only bounds and none on Cu or Ni, it was off by 264 K (51%; +264 K), or 135 K (26%; +84 K) with graphite, against 66 K. Those figures count as 650 °C the 2 that didn't grow below that, and the 7 that didn't decompose (1 with graphite)."], "members": [{"member": "Ti(C6H6)2", "note": "The precursor's carbon has no sink in the model's main runs, so any that stays shuts the face, and limits the growth by assumption. A lack of deposition by the precursor alone, or a window's upper end, is therefore no sign that it's stable. In the other limit, if its carbon can also become graphite with no barrier, which may be too easy, the precursor alone first goes on depositing at 425 °C in rev-vdW-DF2. Only bare C atoms and chains become graphite, so any other fragments can jam the face, and delay that by over 100 K. Near or below the simulated amounts of Si*, DFT's layers rebuild the face or react, so their saturation is unsure, and a real face may go on reacting.", "rev-vdW-DF2": 0.0, "r²SCAN+rVV10": 0.0, "optB88-vdW": 0.0, "RPBE": 0.0}, {"member": "Ti(CH3)2Cp2", "note": "The precursor's carbon has no sink in the model's main runs, so any that stays shuts the face, and limits the growth by assumption. A lack of deposition by the precursor alone, or a window's upper end, is therefore no sign that it's stable. In the other limit, if its carbon can also become graphite with no barrier, which may be too easy, the precursor alone first goes on depositing at 475 °C in rev-vdW-DF2. Only bare C atoms and chains become graphite, so any other fragments can jam the face, and delay that by over 100 K. Near or below the simulated amounts of Si*, DFT's layers rebuild the face or react, so their saturation is unsure, and a real face may go on reacting.", "rev-vdW-DF2": 0.0, "r²SCAN+rVV10": 0.0, "optB88-vdW": 0.0, "RPBE": 0.0}, {"member": "Ti(CH3)Cl3", "note": "The precursor's carbon has no sink in the model's main runs, so any that stays shuts the face, and limits the growth by assumption. A lack of deposition by the precursor alone, or a window's upper end, is therefore no sign that it's stable. Only bare C atoms and chains become graphite, so any other fragments can jam the face, and delay that by over 100 K. Near or below the simulated amounts of C* and Si*, DFT's layers rebuild the face or react, so their saturation is unsure, and a real face may go on reacting.", "rev-vdW-DF2": 0.0, "r²SCAN+rVV10": 0.0, "optB88-vdW": 0.0, "RPBE": 0.0}, {"member": "Ti(CH3CH(CH3)O)4", "note": "The precursor's carbon has no sink in the model's main runs, so any that stays shuts the face, and limits the growth by assumption. A lack of deposition by the precursor alone, or a window's upper end, is therefore no sign that it's stable. In the other limit, if its carbon can also become graphite with no barrier, which may be too easy, the precursor alone first goes on depositing at 650 °C in rev-vdW-DF2. Only bare C atoms and chains become graphite, so any other fragments can jam the face, and delay that by over 100 K. Near or below the simulated amounts of O* and Si*, DFT's layers rebuild the face or react, so their saturation is unsure, and a real face may go on reacting.", "rev-vdW-DF2": 0.0, "r²SCAN+rVV10": 0.0, "optB88-vdW": 0.0, "RPBE": 0.0}, {"member": "Ti(N(CH3)2)2Cl2", "note": "Any metal from the precursor by itself grows at this compound face's rates, though it would soon cover the face, so such growth may be false. The precursor's carbon has no sink in the model's main runs, so any that stays shuts the face, and limits the growth by assumption. A lack of deposition by the precursor alone, or a window's upper end, is therefore no sign that it's stable. Only bare C atoms and chains become graphite, so any other fragments can jam the face, and delay that by over 100 K. Near or below the simulated amounts of C* and Si*, DFT's layers rebuild the face or react, so their saturation is unsure, and a real face may go on reacting.", "rev-vdW-DF2": 0.0, "r²SCAN+rVV10": 0.0, "optB88-vdW": 0.0, "RPBE": 0.0}, {"member": "Ti(N(CH3)2)3Cp", "note": "The precursor's carbon has no sink in the model's main runs, so any that stays shuts the face, and limits the growth by assumption. A lack of deposition by the precursor alone, or a window's upper end, is therefore no sign that it's stable. In the other limit, if its carbon can also become graphite with no barrier, which may be too easy, the precursor alone first goes on depositing at 575 °C in rev-vdW-DF2. Only bare C atoms and chains become graphite, so any other fragments can jam the face, and delay that by over 100 K. Near or below the simulated amounts of Si*, DFT's layers rebuild the face or react, so their saturation is unsure, and a real face may go on reacting.", "rev-vdW-DF2": 0.0, "r²SCAN+rVV10": 0.0, "optB88-vdW": 0.0, "RPBE": 0.0}, {"member": "Ti(N(CH3)2)4", "note": "Any metal from the precursor by itself grows at this compound face's rates, though it would soon cover the face, so such growth may be false. The precursor's carbon has no sink in the model's main runs, so any that stays shuts the face, and limits the growth by assumption. A lack of deposition by the precursor alone, or a window's upper end, is therefore no sign that it's stable. Only bare C atoms and chains become graphite, so any other fragments can jam the face, and delay that by over 100 K. Near or below the simulated amounts of C* and Si*, DFT's layers rebuild the face or react, so their saturation is unsure, and a real face may go on reacting.", "rev-vdW-DF2": 0.0, "r²SCAN+rVV10": 0.0, "optB88-vdW": 0.0, "RPBE": 0.0}, {"member": "TiBr4", "note": "With shared crowding, 0 K. Near or below the simulated amounts of Si*, DFT's layers rebuild the face or react, so their saturation is unsure, and a real face may go on reacting.", "RPBE": 0.0}, {"member": "TiCl4", "note": "With shared crowding, 0 K. Near or below the simulated amounts of Si*, DFT's layers rebuild the face or react, so their saturation is unsure, and a real face may go on reacting.", "RPBE": 0.0}, {"member": "TiCpCl3", "note": "The precursor's carbon has no sink in the model's main runs, so any that stays shuts the face, and limits the growth by assumption. A lack of deposition by the precursor alone, or a window's upper end, is therefore no sign that it's stable. In the other limit, if its carbon can also become graphite with no barrier, which may be too easy, the precursor alone first goes on depositing at 475 °C in rev-vdW-DF2. Only bare C atoms and chains become graphite, so any other fragments can jam the face, and delay that by over 100 K. Near or below the simulated amounts of Si*, DFT's layers rebuild the face or react, so their saturation is unsure, and a real face may go on reacting.", "rev-vdW-DF2": 0.0, "r²SCAN+rVV10": 0.0, "optB88-vdW": 0.0, "RPBE": 0.0}, {"member": "TiF4", "note": "With shared crowding, 0 K. TiF3 leaves as fast as its vapour pressure in the model allows at 375 to 425 °C in r²SCAN+rVV10; 325 to 350 °C in optB88-vdW. That rate is an upper bound, and the pressure can be several powers of ten off, so any etching, onset or end of growth there is unsure. In rev-vdW-DF2 at 375 to 400 °C a dose converts or removes nearly all of the main solid in the one layer within reach, so with a deeper reach it might go on. Near or below the simulated amounts of F* and Si*, DFT's layers rebuild the face or react, so their saturation is unsure, and a real face may go on reacting.", "RPBE": 0.0}, {"member": "TiI4", "note": "With shared crowding, 0 K. Near or below the simulated amounts of Si*, DFT's layers rebuild the face or react, so their saturation is unsure, and a real face may go on reacting.", "rev-vdW-DF2": 75.0, "r²SCAN+rVV10": 0.0, "RPBE": 0.0}]}]}